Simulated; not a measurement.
{"title": "On GaN(0001), with three F for every four top Ga atoms, one Ga atom takes 2 HCOO in exchange for the surface's halide", "sort": "ligand exchange", "series": [{"series": "On fluorides and fluorinated surfaces, a metal atom takes 2 HCOO in exchange for the surface's halide", "what_changes": "the surface", "here": "GaN(0001), with three F for every four top Ga atoms"}, {"series": "On GaN(0001), with three F for every four top Ga atoms, one Ga atom takes 2 of an anionic ligand in exchange for the surface's halide", "what_changes": "the ligand", "here": "HCOO"}, {"series": "On GaN(0001), with three F for every four top Ga atoms, one Ga atom takes one HCOO after another", "what_changes": "their number", "here": 2}], "method": "The structures were to be converged with r²SCAN+rVV10 on a slab, in the DFT code, after any search for them with a learned potential.", "no_result": "In 144 relaxations, from the site as it was prepared, the potential found no minimum for the Ga atom with 2 HCOO on it, or for a state on the way to it. Most often a ligand was no longer bonded to the reacting atom.", "run_times": ["r²SCAN+rVV10 relaxation, with the learned potential PET-MAD choosing the steps, 5 runs (152 to 155 atoms): 86 to 197 s each on 16 vCPUs (Intel Xeon).", "r²SCAN+rVV10 single point, with a search for lower electronic states, 5 runs (152 to 155 atoms): 97 to 334 s each on 16 vCPUs (AMD EPYC, Intel Xeon).", "search for low forms with the learned potential PET-MAD and D3(BJ), 3 runs (152 to 155 atoms): 1,132 to 3,338 s each on 16 vCPUs (Intel Xeon).", "rev-vdW-DF2 single point, with a search for lower electronic states, 2 runs (152 to 155 atoms): 102 to 170 s each on 16 vCPUs (Intel Xeon).", "RPBE single point, with a search for lower electronic states, 2 runs (152 to 155 atoms): 150 to 164 s each on 16 vCPUs (Intel Xeon).", "HSE06-D3(BJ) single point, with a search for lower electronic states (152 atoms): 371 s on 16 vCPUs (AMD EPYC).", "ωB97M-V single point, with a search for lower electronic states (152 atoms): 1,435 s on 16 vCPUs (Intel Xeon).", "HSE06-D3(BJ) single point, with a search for lower electronic states (155 atoms): 21 s on one H100.", "ωB97M-V single point, with a search for lower electronic states (155 atoms): 52 s on one H100.", "search for a molecule's low forms with the learned potential OrbMol-v2, 2 runs (2 to 5 atoms): 11 to 16 s each on 8 vCPUs (AMD EPYC).", "r²SCAN+rVV10 relaxation of a molecule in the DFT code, with the learned potential OrbMol-v2 choosing the steps, 2 runs (2 to 5 atoms): 12 to 16 s each on 16 vCPUs (AMD EPYC).", "r²SCAN+rVV10 single point of a molecule in the DFT code, with a search for lower electronic states, 2 runs (2 to 5 atoms): 32 to 40 s each on 8 vCPUs (AMD EPYC).", "rev-vdW-DF2 single point of a molecule in the DFT code, with a search for lower electronic states, 2 runs (2 to 5 atoms): 18 to 21 s each on 8 vCPUs (AMD EPYC).", "RPBE single point of a molecule in the DFT code, with a search for lower electronic states, 2 runs (2 to 5 atoms): 9 to 13 s each on 8 vCPUs (AMD EPYC).", "HSE06-D3(BJ) single point of a molecule in the DFT code, with a search for lower electronic states, 2 runs (2 to 5 atoms): 19 to 28 s each on 8 vCPUs (AMD EPYC).", "ωB97M-V single point of a molecule in the DFT code, with a search for lower electronic states, 2 runs (2 to 5 atoms): 66 to 72 s each on 8 vCPUs (AMD EPYC)."]}